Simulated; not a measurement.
{"property": "cleavage with guests", "host": "Mo", "host_structure": "bcc", "plane": "(1 0 0)", "guest": "C between sites", "coverage": "2.52 per nm², which is 1 in 4 of the plane's own cells", "series": ["The cleavage of bcc Mo on (1 0 0), with guests between sites, 1 in 4 cells", "The cleavage of bcc Mo on (1 0 0), with C between sites"], "definition": "The guests lie in an ordered sheet at the cut. The work of separation is the energy to part the crystal at a cut, per unit area, and so is the sum of the two new faces' energies. The rigid one moves the two sides apart with no atom relaxed, and the traction is its slope with the opening. The relaxed work's change for each guest is the guest's energy on the new face less that in the crystal, which is the segregation energy in Rice and Wang's theory of embrittlement. A negative one weakens the crystal. The number of guests is fixed, as in a fast fracture, and every cell is neutral. The relaxed work takes them from their lowest form in the crystal to their lowest on a face, and the rigid one parts the crystal as it has relaxed around them. The rigid values are those of one cut. The cut one layer further along, or one that leaves the guests on the other half, can be weaker. Other defects of the same atoms in the crystal, such as a guest on a host atom's site, with that atom pushed out, weren't searched, and may be lower. The z axis is the plane's normal, so a slab's upper face is (1 0 0).", "method": "r²SCAN in VASP 6.6.1 (a patched build), on 40 sites that are 15.8 Å thick, in a cell of 6.30 × 6.30 Å, with about 12.5 Å of vacuum once they're apart. The learned potential PET-MAD ranked the plane's cuts, of which r²SCAN's lowest was taken, and searched the clean faces for a reconstruction in this cell. It then relaxed the guest from a grid over the faces and from just under them, and from the crystal's empty spheres near the cut, in 147 relaxations. r²SCAN relaxed the lowest forms, and every value and structure here is DFT's. In the crystal the plane's lattice and the cell's lean were held, and its height relaxed on the coarser mesh, so the traction at no opening isn't quite zero. Moments were tried with the guest in the crystal and on a face. In the guest's relaxations, the host's own atoms were given moments only on a face whose clean form has some. Proposed forms in which a layer peels off, or a whole dense plane of a clean face slides onto other sites, were left out, since in a metastable crystal they begin another phase. The slab's middle, with 8 of its atoms, was held as in the crystal. The rest was relaxed on 18 k-points, and the energy is on 49 k-points, with Methfessel–Paxton smearing of 0.16 eV and, where its faces differ, a dipole correction. A relaxation had that only if the slab has a gap and its two vacuum levels differ by over 1 eV. The closed cell has the same points in the plane, and its cut was opened by lengthening its third vector, with fewer points along that as it opens, which can move the curve's tail by up to 3% of the work. All values are from plane waves to 600 eV and the PAW datasets Mo_sv_GW and C_GW_new. Stresses were corrected for the basis's Pulay stress. Moments, parallel on each face, were tried on any d elements among the atoms that lose bonds. A magnetic state is given if it's over 4 meV lower, so where moments are just setting in, a traction can be too high by a few per cent of the peak. PBEsol, RPBE and r²SCAN+rVV10 repeated the key energies, and the traction at r²SCAN's peak, as single points on its structures, strained to their own lattices, but for r²SCAN+rVV10, which is on r²SCAN's. The other functionals had the starting moments of r²SCAN's magnetic states, and tried no others. Bader's charges are from critic2. Neighbours are listed out to 3.33 Å, or to 1.22 times the nearest one's distance if that is more, and gaps are those on the k-mesh. There is no spin–orbit coupling, zero-point motion or temperature.", "known_errors": "Values of this sort haven't been checked against measurements. In a few tests, a finer k-mesh, a thicker slab or single points in a second code, our DFT code, moved a guest's change in the relaxed work by about 0.01 eV, or under 1% of its cell's work. A harder search of 9 random cases moved none by over 0.01 eV. Those forms are included, but a face, or a guest on a site, may have a lower one too. The changes in the rigid work and the traction depend far more on the guest's form, and on how it lies to the cut: with N in AlN, two equally low forms give the first as 0.0 and −1.0 eV. ", "doubts": ["Some of these results are doubtful; see the notes after them."], "change_in_the_relaxed_work_eV_per_guest": {"r2SCAN": -2.54, "PBEsol": -2.54, "RPBE": -2.39, "r2SCAN+rVV10": -2.58}, "agreement_on_that_change": "The methods agree on the sign. They span 0.19 eV, or 8% of their mean size.", "change_in_the_relaxed_work_percent": {"r2SCAN": -15.0, "PBEsol": -14.7, "RPBE": -15.9, "r2SCAN+rVV10": -13.9}, "change_in_the_rigid_work_eV_per_guest": {"r2SCAN": -1.78, "PBEsol": -1.65, "RPBE": -1.59, "r2SCAN+rVV10": -1.8}, "change_in_the_peak_traction_percent": {"r2SCAN": -6.4, "PBEsol": -4.5, "RPBE": -5.4, "r2SCAN+rVV10": -6.2}, "agreement_on_the_traction's_change": "The methods agree on the sign. They span 1.9 percentage points, or 34% of their mean size.", "relaxed_work_of_separation_J_per_m2": {"with_guests": {"r2SCAN": 5.78, "PBEsol": 6.04, "RPBE": 5.01, "r2SCAN+rVV10": 6.44}, "clean": {"r2SCAN": 6.81, "PBEsol": 7.08, "RPBE": 5.96, "r2SCAN+rVV10": 7.48}}, "peak_traction_GPa": {"with_guests": {"r2SCAN": 40.1, "PBEsol": 40.3, "RPBE": 35.1, "r2SCAN+rVV10": 41.8}, "clean": {"r2SCAN": 42.9, "PBEsol": 42.2, "RPBE": 37.1, "r2SCAN+rVV10": 44.6}}, "cut": {"bonds_broken_in_the_cell": "16 Mo–Mo of 2.73 Å, 8 Mo–Mo of 3.15 Å", "outermost_atoms": "4 Mo on both faces", "gap_between_its_atomic_planes_ang": 1.58}, "perfect_crystal_r2SCAN": {"space_group": "Im-3m (229)", "conventional_cell_to_which_the_indices_refer": {"a_ang": 3.151}, "atoms": [{"element": "Mo", "neighbours_ang": "8 Mo at 2.729, 6 Mo at 3.151", "bader_charge_e": 0.0}]}, "guest_in_the_crystal_r2SCAN": {"distance_from_the_cut's_middle_ang": 0.82, "neighbours_ang": "2 Mo at 1.966, 4 Mo at 2.186", "bader_charge_e": -1.53, "expansion_along_the_normal_on_the_coarser_mesh_ang": 0.23, "that_on_the_finer_mesh_estimated_from_its_remaining_stress_ang": 0.21, "starts_on_the_coarser_mesh": [{"start": "one of the search's", "ended": "as the one given"}, {"start": "a shake of the best", "energy_eV": 0.0}], "structure": {"cell_ang": [[6.303, 0.0, 0.0], [0.0, 6.303, 0.0], [0.0, 0.0, 15.99]], "atoms_ang": ["Mo 1.554 -1.572 0.850", "Mo 3.111 -3.167 2.456", "Mo 4.705 -4.723 4.039", "Mo 6.285 -6.295 5.618", "Mo 7.857 -7.875 7.196", "Mo 9.428 -9.454 8.774", "Mo 11.008 -11.026 10.353", "Mo 12.603 -12.583 11.936", "Mo 14.159 -14.178 13.541", "Mo 15.765 -15.723 15.191", "Mo 1.554 1.579 0.784", "Mo 3.111 0.023 2.456", "Mo 4.705 -1.572 4.101", "Mo 6.285 -3.152 5.618", "Mo 7.857 -4.723 7.196", "Mo 9.428 -6.295 8.774", "Mo 11.008 -7.875 10.291", "Mo 12.603 -9.469 11.936", "Mo 14.159 -11.026 13.608", "Mo 15.765 -12.632 15.191", "Mo 4.705 -1.572 1.167", "Mo 6.300 -3.167 2.456", "Mo 7.857 -4.723 4.012", "Mo 9.428 -6.295 5.618", "Mo 11.008 -7.875 7.196", "Mo 12.588 -9.454 8.774", "Mo 14.159 -11.026 10.380", "Mo 15.716 -12.583 11.936", "Mo 17.311 -14.178 13.225", "Mo 18.857 -15.723 15.191", "Mo 4.705 1.579 0.850", "Mo 6.300 0.023 2.456", "Mo 7.857 -1.572 4.039", "Mo 9.428 -3.152 5.618", "Mo 11.008 -4.723 7.196", "Mo 12.588 -6.295 8.774", "Mo 14.159 -7.875 10.353", "Mo 15.716 -9.469 11.936", "Mo 17.311 -11.026 13.541", "Mo 18.857 -12.632 15.191", "C 4.705 -7.875 15.191"]}}, "guest_on_a_face_r2SCAN": {"face": "upper", "height_over_the_host's_outermost_atom_ang": 0.55, "neighbours_ang": "3 Mo at 2.169, 2 Mo at 2.174", "bader_charge_e": -1.38, "work_function_eV": {"upper_face": 4.06, "lower_face": 3.99}, "starts_on_the_coarser_mesh": [{"start": "one of the search's", "ended": "as the one given"}, {"start": "a shake of the best", "energy_eV": 0.0}], "structure": {"cell_ang": [[6.303, 0.0, 0.0], [0.0, 6.303, 0.0], [0.0, 0.0, 26.7]], "atoms_ang": ["Mo 1.754 -1.402 6.368", "Mo 3.142 -3.160 7.799", "Mo 4.733 -4.722 9.410", "Mo 6.304 -6.301 10.960", "Mo 7.878 -7.878 12.553", "Mo 9.454 -9.454 14.128", "Mo 11.028 -11.032 15.736", "Mo 12.578 -12.633 17.272", "Mo 14.179 -14.181 18.944", "Mo 15.662 -15.852 20.341", "Mo 1.405 1.405 6.369", "Mo 3.162 0.012 7.800", "Mo 4.726 -1.576 9.410", "Mo 6.305 -3.149 10.962", "Mo 7.878 -4.727 12.553", "Mo 9.454 -6.303 14.128", "Mo 11.030 -7.879 15.704", "Mo 12.579 -9.428 17.274", "Mo 14.179 -11.033 18.733", "Mo 15.667 -12.517 20.343", "Mo 4.555 -1.748 6.369", "Mo 6.315 -3.141 7.800", "Mo 7.879 -4.726 9.413", "Mo 9.456 -6.301 10.962", "Mo 11.030 -7.878 12.553", "Mo 12.606 -9.454 14.128", "Mo 14.181 -11.030 15.702", "Mo 15.783 -12.632 17.274", "Mo 17.329 -14.185 18.905", "Mo 18.997 -15.847 20.343", "Mo 4.901 1.754 6.368", "Mo 6.295 -0.008 7.798", "Mo 7.884 -1.570 9.410", "Mo 9.455 -3.150 10.960", "Mo 11.030 -4.727 12.553", "Mo 12.606 -6.303 14.128", "Mo 14.180 -7.880 15.736", "Mo 15.782 -9.429 17.273", "Mo 17.333 -11.032 18.944", "Mo 18.996 -12.518 20.344", "C 1.572 1.572 20.896"]}}, "clean_slab_r2SCAN": {"work_function_eV": 3.97, "largest_move_from_the_crystal's_sites_ang": 0.27, "gain_over_the_plane's_own_cell_by_reconstructing_J_per_m2": 0.15}, "rigid_opening_with_guests_r2SCAN": {"columns": ["opening_ang", "energy_J_per_m2", "traction_GPa", "largest_moment_muB"], "rows": ["0 | 0.0 | 0.43 | –", "0.25 | 0.448 | 31.2 | –", "0.45 | 1.166 | 39.1 | –", "0.58 | 1.684 | 40.1 | –", "0.65 | 1.964 | 39.8 | –", "0.9 | 2.918 | 36.0 | –", "1.4 | 4.458 | 25.4 | –", "2.2 | 5.849 | 11.1 | 0.71", "apart | 6.856 | – | 0.73"]}, "rigid_opening_clean_r2SCAN": {"columns": ["opening_ang", "energy_J_per_m2", "traction_GPa", "largest_moment_muB"], "rows": ["0 | 0.0 | -0.46 | –", "0.25 | 0.418 | 31.0 | –", "0.45 | 1.153 | 40.9 | –", "0.65 | 2.0 | 42.9 | –", "0.9 | 3.052 | 40.6 | –", "1.4 | 4.792 | 29.3 | –", "2.2 | 6.391 | 12.4 | 0.62", "apart | 7.573 | – | 0.74"]}, "notes_on_the_results": {"doubts": ["From either of two starts, a single point for PBEsol's value kept under half the moments of the state that it repeats, so it may be another magnetic state's.", "From either of two starts, a single point for RPBE's value kept under half the moments of the state that it repeats, so it may be another magnetic state's.", "r²SCAN gave the host's atoms at the faces moments of up to 0.74 μB, though the crystal isn't a magnet. It tends to overstate metals' magnetism."]}, "run_times": ["r²SCAN relaxation of the crystal, in VASP (1 atoms): 178 s on 16 vCPUs (AMD EPYC).", "a search of cuts and their faces on the learned potential PET-MAD (10 atoms): 68 s on 16 vCPUs (Intel Xeon).", "r²SCAN relaxation of a slab, in VASP (10 atoms): 504 s on 16 vCPUs (AMD EPYC).", "r²SCAN trial of moments, in VASP (10 atoms): 2,384 s on 16 vCPUs (AMD EPYC).", "r²SCAN relaxation of a slab, from a shake, in VASP (10 atoms): 1,091 s on 16 vCPUs (AMD EPYC).", "a search of faces in a wider cell on the learned potential PET-MAD (40 atoms): 252 s on 16 vCPUs (Intel Xeon).", "r²SCAN relaxation of a slab, in VASP, 3 runs (40 to 41 atoms): 1,081 to 4,164 s each on 32 vCPUs (AMD EPYC).", "r²SCAN trial of moments, in VASP, 3 runs (40 to 41 atoms): 1,767 to 6,161 s each on 32 vCPUs (AMD EPYC).", "r²SCAN relaxation of a slab, from a shake, in VASP, 2 runs (40 to 41 atoms): 6,433 to 9,174 s each on 32 vCPUs (AMD EPYC).", "a search of a guest's sites on the learned potential PET-MAD (40 atoms): 81 s on 16 vCPUs (AMD EPYC).", "r²SCAN single point of the closed cell, in VASP, 3 runs (40 to 41 atoms): 1,000 to 1,833 s each on 32 vCPUs (AMD EPYC).", "r²SCAN single point of a slab, in VASP, 5 runs (40 to 41 atoms): 3,921 to 8,747 s each on 32 vCPUs (AMD EPYC, Intel Xeon).", "r²SCAN single point of a partly opened cut, in VASP, 13 runs (40 to 41 atoms): 1,356 to 7,611 s each on 32 vCPUs (AMD EPYC).", "PBEsol relaxation of the crystal, in VASP (1 atoms): 78 s on 16 vCPUs (AMD EPYC).", "PBEsol single point of the closed cell, in VASP, 2 runs (40 to 41 atoms): 855 to 937 s each on 32 vCPUs (AMD EPYC, Intel Xeon).", "PBEsol single point of a slab, in VASP, 6 runs (40 to 41 atoms): 1,850 to 6,284 s each on 32 vCPUs (AMD EPYC).", "PBEsol single point of a partly opened cut, in VASP, 2 runs (40 to 41 atoms): 787 to 907 s each on 32 vCPUs (AMD EPYC, Intel Xeon).", "RPBE relaxation of the crystal, in VASP (1 atoms): 36 s on 16 vCPUs (AMD EPYC).", "RPBE single point of the closed cell, in VASP, 2 runs (40 to 41 atoms): 748 to 942 s each on 32 vCPUs (Intel Xeon).", "RPBE single point of a slab, in VASP, 6 runs (40 to 41 atoms): 1,734 to 6,051 s each on 32 vCPUs (AMD EPYC, Intel Xeon).", "RPBE single point of a partly opened cut, in VASP, 2 runs (40 to 41 atoms): 847 to 2,684 s each on 32 vCPUs (AMD EPYC, Intel Xeon).", "r²SCAN+rVV10 single point of the closed cell, in VASP, 2 runs (40 to 41 atoms): 1,224 to 1,313 s each on 32 vCPUs (AMD EPYC).", "r²SCAN+rVV10 single point of a slab, in VASP, 4 runs (40 to 41 atoms): 1,966 to 5,385 s each on 32 vCPUs (AMD EPYC).", "r²SCAN+rVV10 single point of a partly opened cut, in VASP, 2 runs (40 to 41 atoms): 1,376 to 1,623 s each on 32 vCPUs (AMD EPYC, Intel Xeon).", "a search of a guest's sites under the faces on the learned potential PET-MAD, 2 runs (40 atoms): 45 to 47 s each on 16 vCPUs (Intel Xeon).", "a search of a guest's sites in the crystal on the learned potential PET-MAD (40 atoms): 116 s on 16 vCPUs (AMD EPYC).", "r²SCAN relaxation of the crystal with its guest, in VASP (41 atoms): 2,382 s on 32 vCPUs (AMD EPYC).", "r²SCAN relaxation of the crystal with its guest, from a shake, in VASP (41 atoms): 6,576 s on 32 vCPUs (AMD EPYC)."]}